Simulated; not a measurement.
{"series": "On AgCl(100), one Ag atom takes one py after another", "what_changes": "their number", "about": "These values are gathered from the members' own records, and the series may have further members that aren't given here. A pair of members is compared in the methods that have both. The methods disagree on it if two put it in opposite orders, each by more than any stated margin, and it's otherwise too close to tell if one is within that margin. Signs are counted likewise. A percentage is null where the mean size is within the margin. Agreement between methods doesn't show that they're right.", "quantities": [{"quantity": "the energy to take up the last ligand, in eV", "methods_and_checks": ["A model of a step in thermal atomic layer etching. Materials and reagents are varied systematically, so this pair needn't be a known or workable etch. Each value is the energy of its equation's right side less the left, so a large positive one is a very unfavourable step. What isn't in square brackets is a gas. Each gas is the one written molecule, though some would condense or form dimers, as those of Al and Ga do strongly. Plane-wave PAW DFT, with no zero-point terms. Learned potentials proposed the structures, r²SCAN+rVV10 converged them, and any other method is a single point on those. RPBE has no dispersion term, so can put a state that dispersion binds, as it does a large adsorbed molecule, far too high. This sort of step hasn't been checked against measurements on surfaces. With two or more ligands on the atom, one search alone can miss a far lower form. "], "members": [{"member": "1", "note": "[surface] + pyridine → [Ag with 1 py]. py is pyridine. As it relaxed in r²SCAN+rVV10, the slab sheared. Every Ag now has another at about 3.1 Å, against 3.9 in the crystal, so this may not be the real face. Its own record lists a doubt.", "r²SCAN+rVV10": -0.92, "HSE06-D3(BJ)": -0.84, "rev-vdW-DF2": -0.78, "RPBE": 0.02, "ωB97M-V": -0.87}, {"member": "2", "note": "[Ag with 1 py] + pyridine → [Ag with 2 py]. With 2 py, the Ag atom has moved 3.2 Å from its site, and is already partly removed. py is pyridine. By a learned potential, the surface with 2 py on its Ag atom is metastable by about 0.2 eV. As it relaxed in r²SCAN+rVV10, the slab sheared. Every Ag now has another at about 3.1 Å, against 3.9 in the crystal, so this may not be the real face. Its own record lists a doubt.", "r²SCAN+rVV10": -0.76, "HSE06-D3(BJ)": -0.8, "rev-vdW-DF2": -0.78, "RPBE": -0.03, "ωB97M-V": -0.72}], "agreement": {"margin": 0.03, "all methods but RPBE": {"on_each_member's_sign": {"agree": 2, "disagree": 0}, "on_each_pair's_order": {"agree": 0, "disagree": 0, "too_close_to_tell": 1}}, "all methods": {"on_each_member's_sign": {"agree": 0, "disagree": 0, "too_close_to_tell": 2}, "on_each_pair's_order": {"agree": 0, "disagree": 1}}, "HSE06-D3(BJ) against r²SCAN+rVV10": {"on_each_member's_sign": {"agree": 2, "disagree": 0}, "on_each_pair's_order": {"agree": 1, "disagree": 0}, "mean_difference": 0.02, "mean_absolute_difference_as_percent_of_the_mean_size": 7.1, "mean_absolute_difference_in_changes_between_members_as_percent_of_their_mean_size": 75.0}, "rev-vdW-DF2 against r²SCAN+rVV10": {"on_each_member's_sign": {"agree": 2, "disagree": 0}, "on_each_pair's_order": {"agree": 0, "disagree": 0, "too_close_to_tell": 1}, "mean_difference": 0.06, "mean_absolute_difference_as_percent_of_the_mean_size": 9.5, "mean_absolute_difference_in_changes_between_members_as_percent_of_their_mean_size": 100.0}, "ωB97M-V against r²SCAN+rVV10": {"on_each_member's_sign": {"agree": 2, "disagree": 0}, "on_each_pair's_order": {"agree": 1, "disagree": 0}, "mean_difference": 0.045, "mean_absolute_difference_as_percent_of_the_mean_size": 5.4, "mean_absolute_difference_in_changes_between_members_as_percent_of_their_mean_size": 6.3}, "RPBE against r²SCAN+rVV10": {"on_each_member's_sign": {"agree": 0, "disagree": 0, "too_close_to_tell": 2}, "on_each_pair's_order": {"agree": 0, "disagree": 1}, "mean_difference": 0.835, "mean_absolute_difference_as_percent_of_the_mean_size": 99.4, "mean_absolute_difference_in_changes_between_members_as_percent_of_their_mean_size": 131.3}}}]}